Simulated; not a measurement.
{"material": "Cmcm NbB(010) on Pnma Sb₂Se₃(100)", "family": "metals on semiconductors and insulators", "design": {"substrate": "Sb2Se3", "film": "NbB", "fit": 1}, "method": "One abrupt interface between two stoichiometric slabs in vacuum, at 0 K, with the film strained to the substrate. Indices are on the axes of each space group's standard setting. Each crystal was relaxed beforehand in r²SCAN+rVV10 in VASP. The learned potential PET-MAD ranked its faces and endings, and with D3 chose the arrangement, and but for magnetic metals and some other magnets set the film's thinning and inner displacements and each slab's far face, which DFT holds as they are. r²SCAN+rVV10 in our DFT code (PAW, 480 eV, dipole correction) relaxed up to 6 Å on each side of the interface, and the same atoms of each slab alone, for up to three pairs of endings. The values are those of the pair with the highest work of separation less the cost of its two cuts, which is the potential's less what the bare slabs gain in DFT. Band edges are those of the unstrained bulk crystals in HSE06, plus any spin–orbit shift from r²SCAN in VASP, lined up by the atoms' potentials in each slab's middle, and followed to the interface along any field there.", "check_against_measurements": {"summary": "The barriers were compared with published measurements on 249 pairs, whatever face was measured and with a pair's two barriers related by its measured gap, and were 0.45 eV off for electrons and 0.53 for holes (root mean square), with the largest misses on wide gaps. Their differences between two substrates under one metal beat predicting none, though for electrons only narrowly without the gaps of over 5 eV, but those between two metals on one substrate didn't: they were 0.44 eV off against 0.38, though 70% of those measured at 0.2 eV or more had the right sign. The works were compared with those of 62 pairs, mostly from liquid drops on ceramics or glass and then raised by 28% (the median by which the solid metals' calculated surface energies exceed their liquids' measured surface tensions), and were 0.76 J/m² too high on average, most of all on nitrides, SiC and diamond, and their differences were worse than predicting none (1.04 against 0.54 J/m²). The dipole is unchecked. Where two metals' barriers were calculated to differ by 0.65 eV or more, the measured difference was typically a third of that, so a ranking of metals is the calculation's, and may not hold in real contacts. The 25 electron barriers that were calculated at 0.6 eV or less, with 1.5 eV or more for holes, were 0.5 eV too low on average. About a fifth of the library was added after this comparison: most of its magnets, ordered alloys and semimetals, every crystal of over 24 atoms, and those with Pr, Nd or a noble gas. Eleven electron barriers with those metals, seven of them Cr's, were then 0.77 eV off, or 0.43 without Cr on BN, which was 2.2 eV too low. Three more were stopped unfinished.", "properties": {"electron barrier": {"bar": "missed, with an error in a change of substrate of 0.63 eV, against a bar of 0.40 and 1.31 for predicting no change", "least_change_taken_as_resolved": "0.65 eV"}, "hole barrier": {"bar": "missed, with an error in a change of substrate of 0.80 eV, against a bar of 0.40 and 1.71 for predicting no change", "least_change_taken_as_resolved": "0.8 eV"}}, "failed": {"a barrier's change between two metals on one substrate": "an error of 0.44 eV, against a bar of 0.40 and 0.38 for predicting no change", "work of separation": "an error in a change of 1.04 J/m², against a bar of 0.45 and 0.54 for predicting no change"}}, "known_limit": "Against measurements of liquid metals on crystals with a gap, this method's works of separation did worse than predicting no change. They are those of ideal, clean faces, and can be many times the measured ones, above all on diamond, SiC and nitrides.", "warnings": ["Nothing tests how far the two crystals would react in time, or whether this interface could be grown. Other faces, endings or oxygen contents can give very different values."], "caution": "Some of these results are doubtful; see the notes after them.", "substrate": {"formula": "Sb2Se3", "space_group": "Pnma", "lattice_lengths_A": [11.993, 3.991, 11.636], "face": "(100)", "cells_in_the_ending": 1, "outer_planes_before_relaxing": "Se, SbSe at 0.9 Å, SbSe at 2.0 Å, SbSe at 3.0 Å", "on_the_relaxed_bare_face": "each element's outermost atom lies at a depth of 0.0 Å for Se and 0.9 Å for Sb", "hse06_gap_eV": 1.34, "r2scan_rvv10_gap_without_spin_orbit_coupling_eV": 1.12, "spin_orbit_coupling_included": true, "bare_ionisation_energy_eV": 5.47, "bare_electron_affinity_eV": 4.13}, "film": {"formula": "NbB", "space_group": "Cmcm", "lattice_lengths_A": [3.292, 8.725, 3.164], "face": "(010)", "cells_in_the_ending": 1, "outer_planes_before_relaxing": "Nb, B at 0.8 Å, B at 1.8 Å, Nb at 2.5 Å", "on_the_relaxed_bare_face": "each element's outermost atom lies at a depth of 0.0 Å for Nb and 0.7 Å for B", "note": "The lattice lengths are the unstrained crystal's, and the bare levels the strained film's.", "bare_work_function_eV": 3.93}, "fit": "13 cells of NbB(010) on 3 of Sb₂Se₃(100), with [203] along [001], in 139.3 Å² and 276 atoms; the film is strained by +3.4% and −0.5% in the plane and −0.4% along its normal", "values": {"electron_barrier_eV": 0.65, "hole_barrier_eV": 0.7, "work_of_separation_J_per_m2": 2.97, "shortest_distance_across_A": 2.37, "interface_dipole_eV": -0.85}, "standard_errors": {}, "definitions": {"electron_barrier_eV": "The substrate's conduction edge less the Fermi level.", "hole_barrier_eV": "The Fermi level less the substrate's valence edge.", "work_of_separation_J_per_m2": "The energy to part the interface into two relaxed slabs, with the film still strained.", "shortest_distance_across_A": "The shortest distance between an atom of the substrate and one of the film.", "interface_dipole_eV": "How far joining raises the film's levels against the substrate's, from where a common vacuum level puts them."}, "search": ["the learned potential PET-MAD, with D3's dispersion, relaxed 32 placings, and has a work of separation of 2.84 J/m² for this one", "Sb₂Se₃ ends, before relaxing and in one cell of its face, in Se, SbSe at 0.9 Å, SbSe at 2.0 Å, SbSe at 3.0 Å", "NbB ends, before relaxing and in one cell of its face, in Nb, B at 0.8 Å, B at 1.8 Å, Nb at 2.5 Å"], "other_endings": [], "bonding": "shortest distance across 2.37 Å (B–Se, the film's atom first); contacts within 1.17 times their covalent radii and 0.7 Å of both atoms' shortest: B–Se 0.7 per nm² at 2.37 Å, B–Sb 1.4 per nm² at 2.50–2.58 Å, Nb–Se 14.4 per nm² at 2.58–2.88 Å, Nb–Sb 11.5 per nm² at 2.79–3.04 Å", "structure": {"cell_A": [[0.0, 11.636, 0.0], [-11.974, 0.0, 0.0], [0.0, 0.0, 50.4]], "symbols": "Se Sb Se Se Sb Sb Se Se Sb Se Se Sb Se Se Sb Sb Se Se Sb Se Se Sb Se Se Sb Sb Se Se Sb Se Se Sb Se Se Sb Sb Se Se Sb Se Se Sb Se Se Sb Sb Se Se Sb Se Se Sb Se Se Sb Sb Se Se Sb Se Se Sb Se Se Sb Sb Se Se Sb Se Se Sb Se Se Sb Sb Se Se Sb Se Se Sb Se Se Sb Sb Se Se Sb Se Se Sb Se Se Sb Sb Se Se Sb Se Se Sb Se Se Sb Sb Se Se Sb Se Se Sb Se Se Sb Sb Se Se Sb Se Nb B B Nb Nb B B Nb Nb B B Nb Nb B B Nb Nb B B Nb Nb B B Nb Nb B B Nb Nb B B Nb Nb B B Nb Nb B B Nb Nb B B Nb Nb B B Nb Nb B B Nb Nb B B Nb Nb B B Nb Nb B B Nb Nb B B Nb Nb B B Nb Nb B B Nb Nb B B Nb Nb B B Nb Nb B B Nb Nb B B Nb Nb B B Nb Nb B B Nb Nb B B Nb Nb B B Nb Nb B B Nb Nb B B Nb Nb B B Nb Nb B B Nb Nb B B Nb Nb B B Nb Nb B B Nb Nb B B Nb Nb B B Nb Nb B B Nb Nb B B Nb Nb B B Nb", "substrate_atoms": 120, "positions_from_the_learned_potential_A": [[-6.99, 2.22, 7.23], [-5.0, 0.53, 8.1], [-5.0, 5.28, 8.04], [-6.99, 10.08, 9.22], [-6.99, 4.04, 9.29], [-4.99, 7.88, 10.21], [-4.99, 1.49, 10.48], [-6.99, 6.42, 11.31], [-6.99, 11.21, 11.55], [-4.99, 9.39, 12.38], [-6.99, 3.57, 13.33], [-4.99, 5.38, 14.11], [-4.99, 0.63, 14.32], [-6.99, 7.3, 15.21], [-6.99, 2.0, 15.49], [-4.99, 9.64, 16.21], [-4.99, 4.33, 16.49], [-6.99, 11.0, 17.38], [-6.99, 6.26, 17.59], [-4.99, 8.07, 18.37], [-6.99, 2.25, 19.33], [-4.99, 0.44, 20.11], [-4.99, 5.18, 20.32], [-6.99, 10.15, 21.21], [-6.99, 3.82, 21.49], [-4.99, 7.81, 22.21], [-4.99, 1.49, 22.49], [-6.99, 6.45, 23.38], [-6.99, 11.2, 23.59], [-4.99, 9.39, 24.37], [-6.76, 3.66, 25.6], [-4.68, 5.62, 25.73], [-5.1, 0.3, 26.9], [-7.01, 7.1, 27.46], [-6.95, 2.08, 27.73], [-5.09, 10.9, 30.36], [-5.25, 3.05, 29.96], [-8.45, 0.79, 29.92], [-7.18, 5.83, 29.7], [-4.76, 7.23, 30.01], [-3.0, 2.22, 7.23], [-1.01, 0.53, 8.1], [-1.0, 5.28, 8.04], [-2.99, 10.08, 9.22], [-3.0, 4.04, 9.29], [-1.0, 7.88, 10.21], [-1.0, 1.49, 10.48], [-3.0, 6.42, 11.31], [-3.0, 11.21, 11.55], [-1.0, 9.39, 12.38], [-2.99, 3.57, 13.33], [-1.0, 5.38, 14.11], [-1.0, 0.63, 14.32], [-2.99, 7.3, 15.21], [-2.99, 2.0, 15.49], [-1.0, 9.64, 16.21], [-1.0, 4.33, 16.49], [-2.99, 11.0, 17.38], [-2.99, 6.26, 17.59], [-1.0, 8.07, 18.37], [-2.99, 2.25, 19.33], [-1.0, 0.44, 20.11], [-1.0, 5.18, 20.32], [-2.99, 10.15, 21.21], [-2.99, 3.82, 21.49], [-1.0, 7.81, 22.21], [-1.0, 1.49, 22.49], [-2.99, 6.45, 23.38], [-2.99, 11.2, 23.59], [-1.0, 9.39, 24.37], [-3.14, 3.51, 25.12], [-0.86, 5.72, 26.13], [-1.26, 0.5, 26.5], [-2.99, 6.7, 27.41], [-3.14, 2.08, 27.33], [-11.49, 10.73, 29.75], [-0.92, 4.0, 28.06], [-2.33, 1.11, 30.67], [-1.63, 5.52, 30.42], [-1.74, 9.22, 29.88], [-10.98, 2.22, 7.23], [-8.99, 0.53, 8.1], [-8.99, 5.28, 8.04], [-10.98, 10.08, 9.22], [-10.98, 4.04, 9.29], [-8.99, 7.88, 10.21], [-8.98, 1.49, 10.48], [-10.98, 6.42, 11.31], [-10.98, 11.21, 11.55], [-8.98, 9.39, 12.38], [-10.98, 3.57, 13.33], [-8.98, 5.38, 14.11], [-8.98, 0.63, 14.32], [-10.98, 7.3, 15.21], [-10.98, 2.0, 15.49], [-8.98, 9.64, 16.21], [-8.98, 4.33, 16.49], [-10.98, 11.0, 17.38], [-10.98, 6.26, 17.59], [-8.98, 8.07, 18.37], [-10.98, 2.25, 19.33], [-8.98, 0.44, 20.11], [-8.98, 5.18, 20.32], [-10.98, 10.15, 21.21], [-10.98, 3.82, 21.49], [-8.98, 7.81, 22.21], [-8.98, 1.49, 22.49], [-10.98, 6.45, 23.38], [-10.98, 11.2, 23.59], [-8.98, 9.39, 24.37], [-10.8, 3.51, 25.13], [-8.87, 5.44, 26.25], [-8.84, 0.57, 26.28], [-11.0, 7.19, 27.38], [-11.22, 2.13, 27.23], [-9.13, 10.39, 28.06], [-9.02, 4.16, 28.55], [-11.4, 2.82, 30.7], [-10.65, 7.22, 30.33], [-7.88, 9.1, 30.72], [-0.05, 6.41, 43.17], [-0.51, 4.17, 42.47], [-1.43, 5.52, 41.46], [-11.1, 5.07, 40.73], [-1.43, 5.52, 38.91], [-1.89, 3.28, 38.18], [-0.05, 6.41, 37.14], [-0.51, 4.17, 36.41], [-0.05, 6.42, 34.58], [-0.51, 4.19, 33.84], [-1.45, 5.57, 32.91], [-1.87, 3.3, 32.11], [-2.81, 4.62, 43.17], [-3.28, 2.38, 42.47], [-4.2, 3.73, 41.46], [-1.89, 3.28, 40.73], [-4.2, 3.73, 38.91], [-4.66, 1.49, 38.18], [-2.81, 4.62, 37.14], [-3.27, 2.38, 36.41], [-2.81, 4.63, 34.58], [-3.28, 2.39, 33.83], [-4.19, 3.76, 32.9], [-4.65, 1.56, 32.02], [-7.42, 5.52, 43.17], [-7.88, 3.28, 42.47], [-8.8, 4.62, 41.46], [-6.5, 4.17, 40.73], [-8.8, 4.62, 38.91], [-9.26, 2.38, 38.18], [-7.42, 5.52, 37.14], [-7.88, 3.27, 36.41], [-7.44, 5.5, 34.58], [-7.87, 3.27, 33.8], [-8.79, 4.57, 32.82], [-9.22, 2.28, 32.05], [-10.18, 3.73, 43.17], [-10.64, 1.49, 42.47], [-11.57, 2.83, 41.46], [-9.26, 2.38, 40.73], [-11.57, 2.83, 38.91], [-0.05, 0.59, 38.18], [-10.18, 3.73, 37.14], [-10.64, 1.49, 36.41], [-10.17, 3.72, 34.57], [-10.63, 1.48, 33.84], [-11.55, 2.82, 32.95], [-0.03, 0.58, 32.08], [-0.97, 1.94, 43.17], [-1.43, 11.33, 42.47], [-2.35, 1.04, 41.46], [-0.05, 0.59, 40.73], [-2.36, 1.04, 38.91], [-2.82, 10.44, 38.18], [-0.97, 1.94, 37.14], [-1.44, 11.34, 36.41], [-0.97, 1.93, 34.59], [-1.43, 11.33, 33.83], [-2.36, 1.03, 32.95], [-2.75, 10.41, 32.02], [-3.73, 0.15, 43.17], [-4.2, 9.54, 42.47], [-5.12, 10.89, 41.46], [-2.81, 10.44, 40.73], [-5.12, 10.89, 38.91], [-5.58, 8.65, 38.18], [-3.74, 0.15, 37.14], [-4.2, 9.55, 36.4], [-3.74, 0.14, 34.57], [-4.19, 9.55, 33.8], [-5.11, 10.89, 32.86], [-5.56, 8.59, 32.05], [-5.58, 2.83, 43.17], [-6.04, 0.59, 42.47], [-6.96, 1.94, 41.46], [-4.66, 1.49, 40.73], [-6.96, 1.94, 38.91], [-7.42, 11.33, 38.18], [-5.58, 2.83, 37.14], [-6.04, 0.59, 36.4], [-5.57, 2.83, 34.58], [-6.02, 0.6, 33.8], [-6.94, 1.94, 32.86], [-7.44, 11.37, 32.05], [-8.34, 1.04, 43.17], [-8.8, 10.44, 42.47], [-9.72, 0.15, 41.46], [-7.42, 11.33, 40.73], [-9.72, 0.15, 38.91], [-10.18, 9.54, 38.18], [-8.34, 1.04, 37.14], [-8.8, 10.44, 36.41], [-8.33, 1.04, 34.58], [-8.8, 10.43, 33.83], [-9.73, 0.13, 32.9], [-10.22, 9.54, 32.05], [-11.1, 10.89, 43.17], [-11.57, 8.65, 42.47], [-0.51, 9.99, 41.46], [-10.18, 9.54, 40.73], [-0.51, 9.99, 38.91], [-0.97, 7.75, 38.18], [-11.1, 10.89, 37.14], [-11.57, 8.65, 36.41], [-11.1, 10.88, 34.59], [-11.57, 8.65, 33.83], [-0.51, 10.0, 32.9], [-0.99, 7.83, 32.03], [-1.89, 9.1, 43.17], [-2.35, 6.86, 42.47], [-3.28, 8.2, 41.46], [-0.97, 7.75, 40.73], [-3.28, 8.2, 38.91], [-3.74, 5.96, 38.18], [-1.89, 9.1, 37.14], [-2.36, 6.86, 36.41], [-1.9, 9.1, 34.59], [-2.36, 6.88, 33.83], [-3.28, 8.2, 32.88], [-3.82, 6.01, 32.07], [-6.5, 9.99, 43.17], [-6.96, 7.75, 42.47], [-7.88, 9.1, 41.46], [-5.58, 8.65, 40.73], [-7.88, 9.1, 38.91], [-8.34, 6.86, 38.18], [-6.5, 9.99, 37.14], [-6.96, 7.75, 36.41], [-6.49, 9.99, 34.57], [-6.97, 7.74, 33.84], [-7.88, 9.09, 32.95], [-8.37, 6.83, 32.06], [-9.26, 8.2, 43.17], [-9.72, 5.96, 42.47], [-10.64, 7.31, 41.46], [-8.34, 6.86, 40.73], [-10.65, 7.31, 38.91], [-11.11, 5.07, 38.18], [-9.26, 8.2, 37.14], [-9.72, 5.96, 36.4], [-9.27, 8.2, 34.59], [-9.73, 5.95, 33.82], [-10.65, 7.32, 32.9], [-11.14, 5.07, 32.09], [-4.66, 7.31, 43.17], [-5.12, 5.07, 42.47], [-6.04, 6.41, 41.46], [-3.73, 5.96, 40.73], [-6.04, 6.41, 38.91], [-6.5, 4.17, 38.18], [-4.66, 7.31, 37.14], [-5.12, 5.07, 36.41], [-4.67, 7.31, 34.59], [-5.14, 5.06, 33.85], [-6.07, 6.38, 32.9], [-6.45, 4.13, 32.0]], "relaxed_positions_A": [[-6.99, 2.22, 7.23], [-5.0, 0.53, 8.1], [-5.0, 5.28, 8.04], [-6.99, 10.08, 9.22], [-6.99, 4.04, 9.29], [-4.99, 7.88, 10.21], [-4.99, 1.49, 10.48], [-6.99, 6.42, 11.31], [-6.99, 11.21, 11.55], [-4.99, 9.39, 12.38], [-6.99, 3.57, 13.33], [-4.99, 5.38, 14.11], [-4.99, 0.63, 14.32], [-6.99, 7.3, 15.21], [-6.99, 2.0, 15.49], [-4.99, 9.64, 16.21], [-4.99, 4.33, 16.49], [-6.99, 11.0, 17.38], [-6.99, 6.26, 17.59], [-4.99, 8.07, 18.37], [-6.99, 2.25, 19.33], [-4.99, 0.44, 20.11], [-4.99, 5.18, 20.32], [-6.99, 10.15, 21.21], [-6.99, 3.82, 21.49], [-4.99, 7.81, 22.21], [-4.99, 1.49, 22.49], [-6.99, 6.45, 23.38], [-6.99, 11.2, 23.59], [-4.99, 9.39, 24.37], [-6.76, 3.58, 25.59], [-5.04, 5.81, 25.79], [-4.9, 0.43, 26.87], [-6.91, 7.02, 27.32], [-7.01, 2.0, 27.87], [-5.1, 10.91, 30.38], [-5.25, 3.07, 29.97], [-8.57, 0.86, 30.0], [-7.09, 5.86, 29.74], [-4.76, 7.24, 30.02], [-3.0, 2.22, 7.23], [-1.01, 0.53, 8.1], [-1.0, 5.28, 8.04], [-2.99, 10.08, 9.22], [-3.0, 4.04, 9.29], [-1.0, 7.88, 10.21], [-1.0, 1.49, 10.48], [-3.0, 6.42, 11.31], [-3.0, 11.21, 11.55], [-1.0, 9.39, 12.38], [-2.99, 3.57, 13.33], [-1.0, 5.38, 14.11], [-1.0, 0.63, 14.32], [-2.99, 7.3, 15.21], [-2.99, 2.0, 15.49], [-1.0, 9.64, 16.21], [-1.0, 4.33, 16.49], [-2.99, 11.0, 17.38], [-2.99, 6.26, 17.59], [-1.0, 8.07, 18.37], [-2.99, 2.25, 19.33], [-1.0, 0.44, 20.11], [-1.0, 5.18, 20.32], [-2.99, 10.15, 21.21], [-2.99, 3.82, 21.49], [-1.0, 7.81, 22.21], [-1.0, 1.49, 22.49], [-2.99, 6.45, 23.38], [-2.99, 11.2, 23.59], [-1.0, 9.39, 24.37], [-3.11, 3.52, 25.17], [-1.37, 5.41, 25.89], [-1.12, 0.48, 26.54], [-3.17, 6.6, 27.39], [-2.96, 2.1, 27.42], [-11.41, 10.76, 29.73], [-0.54, 4.26, 28.06], [-2.29, 1.12, 30.56], [-1.64, 5.43, 30.36], [-1.68, 9.26, 29.87], [-10.98, 2.22, 7.23], [-8.99, 0.53, 8.1], [-8.99, 5.28, 8.04], [-10.98, 10.08, 9.22], [-10.98, 4.04, 9.29], [-8.99, 7.88, 10.21], [-8.98, 1.49, 10.48], [-10.98, 6.42, 11.31], [-10.98, 11.21, 11.55], [-8.98, 9.39, 12.38], [-10.98, 3.57, 13.33], [-8.98, 5.38, 14.11], [-8.98, 0.63, 14.32], [-10.98, 7.3, 15.21], [-10.98, 2.0, 15.49], [-8.98, 9.64, 16.21], [-8.98, 4.33, 16.49], [-10.98, 11.0, 17.38], [-10.98, 6.26, 17.59], [-8.98, 8.07, 18.37], [-10.98, 2.25, 19.33], [-8.98, 0.44, 20.11], [-8.98, 5.18, 20.32], [-10.98, 10.15, 21.21], [-10.98, 3.82, 21.49], [-8.98, 7.81, 22.21], [-8.98, 1.49, 22.49], [-10.98, 6.45, 23.38], [-10.98, 11.2, 23.59], [-8.98, 9.39, 24.37], [-10.75, 3.36, 25.1], [-8.87, 5.16, 26.12], [-8.86, 0.46, 26.37], [-10.86, 7.48, 27.65], [-10.98, 1.96, 27.25], [-9.43, 9.68, 27.93], [-8.93, 4.13, 28.53], [-11.37, 2.79, 30.67], [-10.66, 7.18, 30.33], [-7.94, 9.12, 30.6], [-0.05, 6.39, 43.23], [-0.51, 4.15, 42.53], [-1.43, 5.5, 41.52], [-11.1, 5.05, 40.79], [-1.43, 5.5, 38.97], [-1.89, 3.26, 38.24], [-0.05, 6.39, 37.2], [-0.51, 4.16, 36.47], [-0.05, 6.39, 34.63], [-0.52, 4.15, 33.91], [-1.45, 5.53, 32.93], [-1.84, 3.25, 32.12], [-2.81, 4.6, 43.23], [-3.27, 2.36, 42.53], [-4.2, 3.71, 41.52], [-1.89, 3.26, 40.79], [-4.2, 3.71, 38.97], [-4.66, 1.47, 38.24], [-2.81, 4.6, 37.2], [-3.27, 2.36, 36.47], [-2.81, 4.61, 34.63], [-3.26, 2.37, 33.89], [-4.16, 3.75, 32.93], [-4.59, 1.53, 32.04], [-7.42, 5.5, 43.23], [-7.88, 3.26, 42.53], [-8.8, 4.6, 41.52], [-6.5, 4.15, 40.79], [-8.8, 4.6, 38.97], [-9.26, 2.36, 38.24], [-7.42, 5.5, 37.2], [-7.88, 3.26, 36.46], [-7.43, 5.49, 34.6], [-7.87, 3.25, 33.84], [-8.8, 4.56, 32.86], [-9.23, 2.28, 32.08], [-10.18, 3.71, 43.23], [-10.64, 1.47, 42.53], [-11.56, 2.81, 41.52], [-9.26, 2.36, 40.79], [-11.56, 2.81, 38.97], [-0.05, 0.57, 38.24], [-10.18, 3.71, 37.2], [-10.64, 1.47, 36.47], [-10.17, 3.7, 34.63], [-10.64, 1.46, 33.88], [-11.56, 2.79, 33.03], [-0.06, 0.58, 32.1], [-0.97, 1.92, 43.23], [-1.43, 11.31, 42.53], [-2.35, 1.02, 41.52], [-0.05, 0.57, 40.79], [-2.35, 1.02, 38.97], [-2.81, 10.42, 38.24], [-0.97, 1.92, 37.2], [-1.43, 11.31, 36.47], [-0.97, 1.91, 34.67], [-1.42, 11.31, 33.89], [-2.34, 1.01, 33.05], [-2.75, 10.45, 32.02], [-3.73, 0.13, 43.23], [-4.2, 9.52, 42.53], [-5.12, 10.87, 41.52], [-2.81, 10.42, 40.79], [-5.12, 10.87, 38.97], [-5.58, 8.63, 38.24], [-3.73, 0.13, 37.2], [-4.19, 9.53, 36.46], [-3.73, 0.13, 34.63], [-4.19, 9.53, 33.81], [-5.1, 10.87, 32.88], [-5.63, 8.6, 32.06], [-5.57, 2.81, 43.23], [-6.04, 0.57, 42.53], [-6.96, 1.92, 41.52], [-4.65, 1.47, 40.79], [-6.96, 1.92, 38.97], [-7.42, 11.32, 38.24], [-5.58, 2.81, 37.2], [-6.03, 0.57, 36.46], [-5.56, 2.82, 34.61], [-6.02, 0.58, 33.83], [-6.93, 1.92, 32.91], [-7.44, 11.32, 32.06], [-8.34, 1.02, 43.23], [-8.8, 10.42, 42.53], [-9.72, 0.13, 41.52], [-7.42, 11.31, 40.79], [-9.72, 0.13, 38.97], [-10.18, 9.53, 38.24], [-8.34, 1.02, 37.2], [-8.8, 10.42, 36.47], [-8.33, 1.03, 34.61], [-8.8, 10.42, 33.87], [-9.74, 0.11, 32.93], [-10.18, 9.48, 32.06], [-11.1, 10.87, 43.23], [-11.56, 8.63, 42.53], [-0.51, 9.97, 41.52], [-10.18, 9.52, 40.79], [-0.51, 9.97, 38.97], [-0.97, 7.74, 38.24], [-11.1, 10.87, 37.2], [-11.56, 8.63, 36.47], [-11.1, 10.86, 34.62], [-11.57, 8.63, 33.86], [-0.49, 9.97, 32.91], [-0.98, 7.77, 32.0], [-1.89, 9.08, 43.23], [-2.35, 6.84, 42.53], [-3.27, 8.18, 41.52], [-0.97, 7.73, 40.79], [-3.27, 8.18, 38.97], [-3.73, 5.94, 38.24], [-1.89, 9.08, 37.2], [-2.35, 6.85, 36.46], [-1.9, 9.08, 34.61], [-2.36, 6.85, 33.84], [-3.27, 8.18, 32.89], [-3.78, 5.98, 32.07], [-6.5, 9.97, 43.23], [-6.96, 7.73, 42.53], [-7.88, 9.08, 41.52], [-5.58, 8.63, 40.79], [-7.88, 9.08, 38.97], [-8.34, 6.84, 38.24], [-6.5, 9.97, 37.2], [-6.96, 7.73, 36.46], [-6.49, 9.98, 34.63], [-6.97, 7.73, 33.88], [-7.88, 9.08, 33.02], [-8.38, 6.86, 32.06], [-9.26, 8.18, 43.23], [-9.72, 5.94, 42.53], [-10.64, 7.29, 41.52], [-8.34, 6.84, 40.79], [-10.64, 7.29, 38.97], [-11.1, 5.05, 38.24], [-9.26, 8.18, 37.2], [-9.73, 5.95, 36.46], [-9.26, 8.18, 34.64], [-9.73, 5.94, 33.86], [-10.65, 7.29, 32.95], [-11.17, 5.03, 32.12], [-4.65, 7.29, 43.23], [-5.12, 5.05, 42.53], [-6.04, 6.39, 41.52], [-3.73, 5.94, 40.79], [-6.04, 6.39, 38.97], [-6.5, 4.15, 38.24], [-4.66, 7.29, 37.2], [-5.12, 5.05, 36.46], [-4.67, 7.29, 34.61], [-5.13, 5.05, 33.86], [-6.07, 6.36, 32.91], [-6.45, 4.1, 32.02]], "largest_force_eV_per_A": 0.036}, "notes_on_the_results": {"warnings": ["The joined cell has rearranged, moving an atom of Se in Sb₂Se₃ by 3.7 Å, and another search could end elsewhere.", "The crystals have begun to react or mix, and the values include that. These atoms have lost at least half of their shortest bonds to their own crystal, and are bonded to the other: 2 Se of Sb₂Se₃ (from Sb to Nb), 1 Sb of Sb₂Se₃ (from Se to B), 1 Se of Sb₂Se₃ (from Sb to B) and 1 Sb of Sb₂Se₃ (from Se to Nb)."]}, "run_times": ["structure search with the learned potential PET-MAD and D3 (276 atoms): 627 s on 16 vCPUs (Intel Xeon).", "r²SCAN+rVV10 potentials and edges of a bulk crystal in our DFT code (20 atoms): 27 s on 16 vCPUs (AMD EPYC).", "HSE06 band edges of a bulk crystal in our DFT code (20 atoms): 43 s on 16 vCPUs (AMD EPYC).", "r²SCAN+rVV10 relaxation of a slab in our DFT code, 4 runs (120 to 276 atoms): 160 to 3,683 s each on 16 vCPUs (AMD EPYC, Intel Xeon).", "r²SCAN+rVV10 single point of a slab in our DFT code (276 atoms): 1,228 s on 60 vCPUs (Intel Xeon).", "r²SCAN+rVV10 single point of a slab in our DFT code, 2 runs (120 to 156 atoms): 580 to 725 s each on 16 vCPUs (Intel Xeon)."]}